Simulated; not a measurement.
{"formula": "Fr2LaAgBr6", "space_group": "Fm-3m", "property": "Bader charges", "method": {"name": "r²SCAN+rVV10, with Bader's analysis of the density", "program": "our DFT code", "known_error": "In our tests on over 100 crystals, our DFT code's and VASP's mean charges of an element differed by 0.01 e in the median, and by about 0.3 e at most, in perchlorates, where our DFT code's match a calculation with all the electrons."}, "notes": ["A Bader charge is not an oxidation state: in a salt it's usually smaller, and in an alloy it also counts how the atoms share the space.", "Our own script averages the atoms' charges, and gives any maximum of the density on a bond between two like atoms of a non-metal or metalloid to those atoms.", "The values leave out spin–orbit coupling.", "The remaining notes are on the crystal's structure and ground state.", "Nearly all the compounds of Fr from which the hull is built are copies of like elements' compounds, so a missing competing phase is likelier than usual.", "r²SCAN+rVV10 puts Cu's and Ag's filled d levels too high, so such a compound's gap is typically 1 to 2 eV too narrow, and can close.", "With spin–orbit coupling a gap in r²SCAN+rVV10 is usually too narrow, so it needn't be nearer the real one than the gap without."], "values": {"mean_charges_e": {"Fr": 0.88, "Ag": 0.56, "La": 1.97, "Br": -0.71}, "mean_basin_volumes_Å3": {"Fr": 46.1, "Ag": 19.2, "La": 21.1, "Br": 40.1}}, "structure": {"cell": {"a": 11.434}, "sites": [["Fr", "8c", 0.25, 0.25, 0.25], ["Ag", "4a", 0, 0, 0], ["La", "4b", 0.5, 0.5, 0.5], ["Br", "24e", 0.246, 0, 0]], "relaxed_in": "r²SCAN+rVV10", "starting_structure": "a guess, made by putting other elements into another crystal's structure, with its cell estimated from like compounds, by learned potentials and a fit to DFT's volumes"}, "ground_state": {"method": "r²SCAN+rVV10", "program": "our DFT code", "energy_above_hull_meV_per_atom": 11, "magnetic_order": "none"}, "run_times": {"this_property": ["Our DFT code, r²SCAN+rVV10 single point with Bader charges (10 atoms, 5×5×5 k-mesh): 44 s on 4 vCPUs (Intel Xeon)."]}}